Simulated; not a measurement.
{"material": "Fm-3m PbS(111) on C222₁ Y₃TaO₇(110)", "family": "junctions of semiconductors and insulators", "design": {"substrate": "Y3TaO7", "film": "PbS", "fit": 1}, "method": "One abrupt interface between two stoichiometric slabs in vacuum, at 0 K, with the film strained to the substrate. Indices are on the axes of each space group's standard setting. Each crystal was relaxed beforehand in r²SCAN+rVV10 in VASP. The learned potential PET-MAD ranked its faces and endings, and with D3 chose the arrangement, and but for magnetic metals and some other magnets set the film's thinning and inner displacements and each slab's far face, which DFT holds as they are. r²SCAN+rVV10 in our DFT code (PAW, 480 eV, dipole correction) relaxed up to 6 Å on each side of the interface, and the same atoms of each slab alone, for up to three pairs of endings. The values are those of the pair with the highest work of separation less the cost of its two cuts, which is the potential's less what the bare slabs gain in DFT. Band edges are those of the unstrained bulk crystals in HSE06, plus any spin–orbit shift, lined up by the atoms' potentials in each slab's middle, and followed to the interface along any field there. The spin–orbit shifts of PbS are HSE06's own, on that build. They're how far the whole zone's edges move, against the mean potential, when the coupling is turned on. The spin–orbit shifts of Y₃TaO₇ are from r²SCAN in VASP.", "check_against_measurements": {"summary": "The valence offsets were compared with published measurements on 103 pairs, whatever face was measured, and the conduction offsets on 40, many of them derived from measured gaps. They were 0.91 and 0.93 eV off (root mean square). Half of the valence offsets were within 0.38 eV, but 19 missed by over 1 eV, and the worst by 3.9 eV. Sorted afterwards, those with a face that is said to be made neutral by a partly filled plane, or with a warning of a field, did no better than predicting no change, and those with a gap of over 6 eV were about 1.2 eV off. The work and the dipole are unchecked. About a fifth of the library was added after this comparison: most of its magnets, ordered alloys and semimetals, every crystal of over 24 atoms, and those with Pr, Nd or a noble gas.", "properties": {"valence offset": {"bar": "missed, with a mean error in a change of 0.92 eV, against a bar of 0.35 and 1.76 for predicting no change", "least_change_taken_as_resolved": "0.95 eV"}, "conduction offset": {"bar": "missed, with a mean error in a change of 0.70 eV, against a bar of 0.35 and 1.42 for predicting no change", "least_change_taken_as_resolved": "0.95 eV"}}}, "known_limit": "Our DFT code often warns that a k-mesh, which is shifted off Γ, lacks the crystal's symmetry. For 107 bulk crystals with that warning, the HSE06 gaps were within 0.1 eV of VASP's. Its effect on the slabs is untested.", "warnings": ["Nothing tests how far the two crystals would react in time, or whether this interface could be grown. Other faces, endings or oxygen contents can give very different values."], "caution": "Some of these results are doubtful; see the notes after them.", "substrate": {"formula": "Y3TaO7", "space_group": "C222_1", "lattice_lengths_A": [7.451, 10.467, 7.424], "face": "(110)", "cells_in_the_ending": 1, "outer_planes_before_relaxing": "O₃, Y₂ at 0.9 Å, Y₂ at 1.2 Å, O₃ at 1.9 Å (the cut goes through a plane of O₄, and leaves it partly filled, with O₃)", "on_the_relaxed_bare_face": "each element's outermost atom lies at a depth of 0.0 Å for O, 0.7 Å for Y and 4.0 Å for Ta", "hse06_gap_eV": 5.07, "r2scan_rvv10_gap_without_spin_orbit_coupling_eV": 4.06, "spin_orbit_coupling_included": true, "bare_ionisation_energy_eV": 7.1, "bare_electron_affinity_eV": 2.03}, "film": {"formula": "PbS", "space_group": "Fm-3m", "lattice_lengths_A": [5.944, 5.944, 5.944], "face": "(111)", "cells_in_the_ending": 2, "outer_planes_before_relaxing": "Pb, S₂ at 1.7 Å", "on_the_relaxed_bare_face": "each element's outermost atom lies at a depth of 0.0 Å for Pb and 1.3 Å for S", "note": "The lattice lengths are the unstrained crystal's, and the bare levels the strained film's.", "hse06_gap_eV": 0.3, "r2scan_rvv10_gap_without_spin_orbit_coupling_eV": 0.59, "spin_orbit_coupling_included": true, "bare_ionisation_energy_eV": 4.06, "bare_electron_affinity_eV": 3.76}, "fit": "6 cells of PbS(111) on 2 of Y₃TaO₇(110), with [1-21] along [001], in 95.4 Å² and 216 atoms; the film is strained by +2.0% and +1.9% in the plane and −2.3% along its normal", "values": {"valence_offset_eV": 2.25, "conduction_offset_eV": -2.51, "work_of_separation_J_per_m2": 0.75, "shortest_distance_across_A": 2.2, "interface_dipole_eV": -0.79, "alignment": "straddling (type I), with the lower conduction edge in PbS and the higher valence edge in PbS"}, "standard_errors": {}, "definitions": {"valence_offset_eV": "The film's valence edge less the substrate's.", "conduction_offset_eV": "The film's conduction edge less the substrate's.", "work_of_separation_J_per_m2": "The energy to part the interface into two relaxed slabs, with the film still strained.", "shortest_distance_across_A": "The shortest distance between an atom of the substrate and one of the film.", "interface_dipole_eV": "How far joining raises the film's levels against the substrate's, from where a common vacuum level puts them."}, "search": ["the learned potential PET-MAD, with D3's dispersion, relaxed 32 placings of 2 pairs of endings, and has a work of separation of 0.38 J/m² for this one", "Y₃TaO₇ ends, before relaxing and in one cell of its face, in O₃, Y₂ at 0.9 Å, Y₂ at 1.2 Å, O₃ at 1.9 Å (the cut goes through a plane of O₄, and leaves it partly filled, with O₃)", "PbS(111) is made neutral by a partly filled outer plane, and ends, before relaxing and in 2 cells of its face, in Pb, S₂ at 1.7 Å"], "other_endings": ["in the same DFT with Y₃TaO₇ ending in O, O₃ at 1.5 Å, Y₂Ta₂ at 1.9 Å, O₃ at 2.3 Å (the cut goes through a plane of O₂, and leaves it partly filled, with O), which ranks 0.36 J/m² behind: valence offset +3.89 eV, conduction offset −0.87 eV, dipole +0.11 eV and work of separation 0.39 J/m², with a bare ionisation energy of 7.84 eV for Y₃TaO₇ and Pb–O nearest across (its joined cell's furthest atom, of O, moved 1.23 Å; less sure, for a rearranged joined cell)"], "bonding": "shortest distance across 2.20 Å (Pb–O, the film's atom first); contacts within 1.17 times their covalent radii and 0.7 Å of both atoms' shortest: Pb–O 3.1 per nm² at 2.20–2.38 Å, S–Y 6.3 per nm² at 2.78–3.16 Å", "structure": {"cell_A": [[0.0, 7.424, 0.0], [-12.848, 0.0, 0.0], [0.0, 0.0, 56.0]], "symbols": "O O O O Ta Y Y Ta O O O O O O O Y Y Y Y O O O O O O O Ta Y Y Ta O O O O O O O Y Y Y Y O O O O O O O Ta Y Y Ta O O O O O O O Y Y Y Y O O O O O O O Ta Y Y Ta O O O O O O O Y Y Y Y O O O O O O O Ta Y Y Ta O O O O O O O Y Y Y Y O O O O O O O Ta Y Y Ta O O O O O O O Y Y Y Y O O O Pb S S Pb Pb S S Pb Pb S S Pb Pb S S Pb Pb S S Pb Pb S S Pb Pb S S Pb Pb S S Pb Pb S S Pb Pb S S Pb Pb S S Pb Pb S S Pb Pb S S Pb Pb S S Pb Pb S S Pb Pb S S Pb Pb S S Pb Pb S S Pb Pb S S Pb Pb S S Pb Pb S S Pb", "substrate_atoms": 132, "positions_from_the_learned_potential_A": [[-2.69, 2.91, 6.69], [-0.21, 7.15, 7.85], [-2.59, 5.58, 7.96], [-0.15, 4.0, 7.87], [-2.07, 3.65, 8.17], [-5.45, 1.96, 8.3], [-5.04, 5.59, 8.31], [-2.02, 7.37, 8.49], [-3.85, 0.38, 8.13], [-1.39, 1.82, 8.84], [-4.04, 3.6, 8.92], [-2.01, 7.16, 10.34], [-1.88, 3.87, 10.37], [-5.35, 1.75, 10.43], [-5.31, 5.65, 10.49], [-1.06, 1.85, 11.16], [-4.02, 3.73, 11.16], [-4.31, 7.42, 11.61], [-0.93, 5.47, 11.56], [-3.12, 1.87, 12.18], [-3.02, 5.57, 12.24], [-0.11, 0.19, 12.44], [-0.23, 3.4, 12.54], [-4.43, 7.24, 13.93], [-0.52, 5.57, 14.02], [-4.48, 4.02, 14.08], [-6.36, 3.71, 14.42], [-3.38, 1.91, 14.43], [-2.93, 5.62, 14.43], [-6.37, 0.0, 14.43], [-1.83, 0.31, 14.77], [-5.79, 1.86, 14.84], [-1.87, 3.52, 14.92], [-6.07, 7.12, 16.32], [-6.2, 3.9, 16.42], [-3.29, 1.86, 16.62], [-3.2, 5.57, 16.68], [-5.39, 1.8, 17.25], [-1.99, 3.71, 17.3], [-2.22, 0.0, 17.62], [-5.24, 5.51, 17.67], [-1.0, 1.86, 18.25], [-0.92, 5.57, 18.31], [-4.43, 0.19, 18.51], [-4.56, 3.4, 18.61], [-2.35, 7.21, 20.04], [-4.82, 5.56, 20.09], [-2.33, 3.95, 20.05], [-4.19, 3.7, 20.47], [-1.28, 1.91, 20.54], [-0.84, 5.58, 20.5], [-4.29, 0.0, 20.47], [-6.17, 0.28, 20.93], [-3.71, 1.83, 20.9], [-6.14, 3.48, 20.92], [-4.03, 7.1, 22.4], [-3.98, 3.9, 22.48], [-1.31, 2.1, 22.74], [-1.17, 5.44, 22.68], [-3.29, 1.57, 23.44], [-6.16, 3.66, 23.16], [-0.12, 7.39, 23.62], [-3.17, 5.64, 23.71], [-5.34, 1.81, 24.12], [-5.28, 5.47, 24.47], [-2.15, 7.42, 24.45], [-9.12, 2.91, 6.69], [-6.64, 7.15, 7.85], [-9.01, 5.58, 7.96], [-6.57, 4.0, 7.87], [-8.49, 3.65, 8.17], [-11.88, 1.96, 8.3], [-11.46, 5.59, 8.31], [-8.44, 7.37, 8.49], [-10.27, 0.38, 8.13], [-7.81, 1.82, 8.84], [-10.46, 3.6, 8.92], [-8.43, 7.16, 10.34], [-8.3, 3.87, 10.37], [-11.77, 1.75, 10.43], [-11.73, 5.65, 10.49], [-7.48, 1.85, 11.16], [-10.44, 3.73, 11.16], [-10.74, 7.42, 11.61], [-7.36, 5.47, 11.56], [-9.54, 1.87, 12.18], [-9.45, 5.57, 12.24], [-6.53, 0.19, 12.44], [-6.66, 3.4, 12.54], [-10.86, 7.24, 13.93], [-6.94, 5.57, 14.02], [-10.91, 4.02, 14.08], [-12.79, 3.71, 14.42], [-9.8, 1.91, 14.43], [-9.35, 5.62, 14.43], [-12.79, 0.0, 14.43], [-8.25, 0.31, 14.77], [-12.22, 1.86, 14.84], [-8.3, 3.52, 14.92], [-12.5, 7.12, 16.32], [-12.62, 3.9, 16.42], [-9.71, 1.86, 16.62], [-9.63, 5.57, 16.68], [-11.81, 1.8, 17.25], [-8.41, 3.71, 17.3], [-8.64, 0.0, 17.62], [-11.66, 5.51, 17.67], [-7.43, 1.86, 18.25], [-7.34, 5.57, 18.31], [-10.85, 0.19, 18.51], [-10.98, 3.4, 18.61], [-8.77, 7.22, 20.01], [-11.26, 5.57, 20.08], [-8.76, 3.96, 20.05], [-10.62, 3.71, 20.48], [-7.7, 1.9, 20.49], [-7.28, 5.59, 20.51], [-10.72, 0.0, 20.47], [-12.59, 0.27, 20.97], [-10.13, 1.84, 20.89], [-12.55, 3.48, 20.96], [-10.37, 7.09, 22.35], [-10.36, 3.92, 22.49], [-7.69, 2.04, 22.69], [-7.55, 5.45, 22.73], [-9.73, 1.61, 23.33], [-12.56, 3.7, 23.24], [-6.59, 0.04, 23.6], [-9.64, 5.69, 23.81], [-11.74, 1.79, 24.1], [-11.78, 5.57, 24.35], [-8.59, 0.08, 24.44], [-5.65, 1.13, 49.31], [-3.51, 2.31, 48.0], [-5.65, 6.41, 47.82], [-3.52, 0.01, 46.22], [-5.65, 3.77, 46.21], [-5.66, 1.42, 44.5], [-3.51, 4.91, 44.57], [-5.66, 6.26, 42.84], [-3.51, 2.54, 42.84], [-3.51, 0.07, 41.16], [-5.66, 3.78, 41.16], [-3.51, 5.02, 39.48], [-5.66, 1.31, 39.48], [-5.66, 6.26, 37.81], [-3.51, 2.54, 37.81], [-5.66, 3.78, 36.13], [-3.51, 0.07, 36.13], [-3.51, 5.02, 34.45], [-5.66, 1.31, 34.45], [-3.51, 2.54, 32.78], [-5.66, 6.26, 32.78], [-5.63, 3.73, 31.18], [-3.5, 0.15, 31.06], [-5.68, 1.31, 29.39], [-3.45, 5.08, 29.33], [-3.35, 2.98, 27.25], [-5.65, 6.26, 27.96], [-5.69, 4.19, 26.36], [-9.93, 1.13, 49.31], [-7.8, 2.31, 48.0], [-9.94, 6.41, 47.82], [-7.8, 0.01, 46.22], [-9.93, 3.77, 46.21], [-9.94, 1.42, 44.5], [-7.8, 4.91, 44.57], [-9.94, 6.26, 42.84], [-7.8, 2.54, 42.84], [-7.8, 0.07, 41.16], [-9.94, 3.78, 41.16], [-7.8, 5.02, 39.48], [-9.94, 1.31, 39.48], [-9.94, 6.26, 37.81], [-7.8, 2.54, 37.81], [-9.94, 3.78, 36.13], [-7.8, 0.07, 36.13], [-7.8, 5.02, 34.45], [-9.94, 1.31, 34.45], [-7.8, 2.54, 32.78], [-9.94, 6.26, 32.78], [-9.94, 3.64, 31.14], [-7.76, 0.19, 31.06], [-9.87, 1.31, 29.47], [-7.83, 5.04, 29.39], [-7.97, 2.55, 27.91], [-9.85, 5.92, 27.58], [-9.93, 3.59, 26.41], [-1.37, 1.13, 49.31], [-12.08, 2.31, 48.0], [-1.37, 6.41, 47.82], [-12.08, 0.01, 46.22], [-1.37, 3.77, 46.21], [-1.37, 1.42, 44.5], [-12.08, 4.91, 44.57], [-1.37, 6.26, 42.84], [-12.08, 2.54, 42.84], [-12.08, 0.07, 41.16], [-1.37, 3.78, 41.16], [-12.08, 5.02, 39.48], [-1.37, 1.31, 39.48], [-1.37, 6.26, 37.81], [-12.08, 2.54, 37.81], [-1.37, 3.78, 36.13], [-12.08, 0.07, 36.13], [-12.08, 5.02, 34.45], [-1.37, 1.31, 34.45], [-12.08, 2.54, 32.78], [-1.37, 6.26, 32.78], [-1.34, 3.7, 31.11], [-12.21, 0.14, 31.14], [-1.37, 1.33, 29.44], [-12.01, 5.13, 29.36], [-12.11, 2.74, 27.69], [-1.27, 6.2, 27.82], [-1.12, 4.14, 26.29]], "relaxed_positions_A": [[-2.69, 2.91, 6.69], [-0.21, 7.15, 7.85], [-2.59, 5.58, 7.96], [-0.15, 4.0, 7.87], [-2.07, 3.65, 8.17], [-5.45, 1.96, 8.3], [-5.04, 5.59, 8.31], [-2.02, 7.37, 8.49], [-3.85, 0.38, 8.13], [-1.39, 1.82, 8.84], [-4.04, 3.6, 8.92], [-2.01, 7.16, 10.34], [-1.88, 3.87, 10.37], [-5.35, 1.75, 10.43], [-5.31, 5.65, 10.49], [-1.06, 1.85, 11.16], [-4.02, 3.73, 11.16], [-4.31, 7.42, 11.61], [-0.93, 5.47, 11.56], [-3.12, 1.87, 12.18], [-3.02, 5.57, 12.24], [-0.11, 0.19, 12.44], [-0.23, 3.4, 12.54], [-4.43, 7.24, 13.93], [-0.52, 5.57, 14.02], [-4.48, 4.02, 14.08], [-6.36, 3.71, 14.42], [-3.38, 1.91, 14.43], [-2.93, 5.62, 14.43], [-6.37, 0.0, 14.43], [-1.83, 0.31, 14.77], [-5.79, 1.86, 14.84], [-1.87, 3.52, 14.92], [-6.07, 7.12, 16.32], [-6.2, 3.9, 16.42], [-3.29, 1.86, 16.62], [-3.2, 5.57, 16.68], [-5.39, 1.8, 17.25], [-1.99, 3.71, 17.3], [-2.22, 0.0, 17.62], [-5.24, 5.51, 17.67], [-1.0, 1.86, 18.25], [-0.92, 5.57, 18.31], [-4.43, 0.19, 18.51], [-4.56, 3.4, 18.61], [-2.36, 7.21, 20.06], [-4.84, 5.57, 20.1], [-2.36, 3.97, 20.06], [-4.23, 3.71, 20.51], [-1.33, 1.9, 20.49], [-0.84, 5.58, 20.48], [-4.29, 0.0, 20.53], [-6.19, 0.3, 20.89], [-3.72, 1.84, 20.9], [-6.18, 3.51, 20.95], [-4.15, 7.12, 22.47], [-4.01, 3.95, 22.46], [-1.27, 1.96, 22.65], [-1.11, 5.49, 22.65], [-3.22, 1.67, 23.57], [-6.26, 3.68, 23.28], [-0.13, 7.46, 23.54], [-3.11, 5.6, 23.78], [-5.33, 1.86, 24.2], [-5.2, 5.21, 24.66], [-2.13, 7.44, 24.44], [-9.12, 2.91, 6.69], [-6.64, 7.15, 7.85], [-9.01, 5.58, 7.96], [-6.57, 4.0, 7.87], [-8.49, 3.65, 8.17], [-11.88, 1.96, 8.3], [-11.46, 5.59, 8.31], [-8.44, 7.37, 8.49], [-10.27, 0.38, 8.13], [-7.81, 1.82, 8.84], [-10.46, 3.6, 8.92], [-8.43, 7.16, 10.34], [-8.3, 3.87, 10.37], [-11.77, 1.75, 10.43], [-11.73, 5.65, 10.49], [-7.48, 1.85, 11.16], [-10.44, 3.73, 11.16], [-10.74, 7.42, 11.61], [-7.36, 5.47, 11.56], [-9.54, 1.87, 12.18], [-9.45, 5.57, 12.24], [-6.53, 0.19, 12.44], [-6.66, 3.4, 12.54], [-10.86, 7.24, 13.93], [-6.94, 5.57, 14.02], [-10.91, 4.02, 14.08], [-12.79, 3.71, 14.42], [-9.8, 1.91, 14.43], [-9.35, 5.62, 14.43], [-12.79, 0.0, 14.43], [-8.25, 0.31, 14.77], [-12.22, 1.86, 14.84], [-8.3, 3.52, 14.92], [-12.5, 7.12, 16.32], [-12.62, 3.9, 16.42], [-9.71, 1.86, 16.62], [-9.63, 5.57, 16.68], [-11.81, 1.8, 17.25], [-8.41, 3.71, 17.3], [-8.64, 0.0, 17.62], [-11.66, 5.51, 17.67], [-7.43, 1.86, 18.25], [-7.34, 5.57, 18.31], [-10.85, 0.19, 18.51], [-10.98, 3.4, 18.61], [-8.77, 7.23, 20.01], [-11.26, 5.57, 20.09], [-8.78, 3.98, 20.07], [-10.65, 3.72, 20.48], [-7.72, 1.92, 20.45], [-7.26, 5.6, 20.49], [-10.71, 0.01, 20.5], [-12.59, 0.29, 20.91], [-10.13, 1.86, 20.92], [-12.59, 3.47, 20.94], [-10.4, 7.11, 22.39], [-10.45, 3.97, 22.48], [-7.65, 1.91, 22.63], [-7.51, 5.58, 22.72], [-9.73, 1.78, 23.33], [-12.71, 3.64, 23.22], [-6.55, 0.16, 23.43], [-9.59, 5.64, 23.82], [-11.75, 1.82, 24.1], [-11.79, 5.59, 24.52], [-8.59, 0.14, 24.56], [-4.83, 0.88, 49.85], [-2.7, 2.06, 48.54], [-4.84, 6.16, 48.36], [-2.7, -0.24, 46.76], [-4.83, 3.52, 46.76], [-4.84, 1.17, 45.04], [-2.69, 4.66, 45.12], [-4.84, 6.0, 43.39], [-2.7, 2.29, 43.39], [-2.7, -0.18, 41.71], [-4.84, 3.53, 41.71], [-2.7, 4.77, 40.03], [-4.84, 1.05, 40.03], [-4.84, 6.0, 38.36], [-2.7, 2.29, 38.36], [-4.84, 3.53, 36.68], [-2.7, -0.18, 36.68], [-2.7, 4.77, 35.0], [-4.84, 1.05, 35.0], [-2.7, 2.29, 33.33], [-4.84, 6.0, 33.33], [-4.97, 3.59, 31.59], [-2.69, -0.35, 31.61], [-5.0, 0.93, 29.87], [-2.7, 4.97, 29.84], [-2.1, 3.61, 25.45], [-4.86, 5.97, 28.34], [-4.86, 3.89, 26.4], [-9.12, 0.88, 49.85], [-6.98, 2.06, 48.54], [-9.12, 6.16, 48.36], [-6.98, -0.24, 46.76], [-9.12, 3.52, 46.76], [-9.12, 1.17, 45.04], [-6.98, 4.66, 45.12], [-9.12, 6.0, 43.39], [-6.98, 2.29, 43.39], [-6.98, -0.18, 41.71], [-9.12, 3.53, 41.71], [-6.98, 4.77, 40.03], [-9.12, 1.05, 40.03], [-9.12, 6.0, 38.36], [-6.98, 2.29, 38.36], [-9.12, 3.53, 36.68], [-6.98, -0.18, 36.68], [-6.98, 4.77, 35.0], [-9.12, 1.05, 35.0], [-6.98, 2.29, 33.33], [-9.12, 6.0, 33.33], [-9.11, 3.43, 31.72], [-6.84, -0.14, 31.64], [-9.13, 1.25, 30.1], [-6.83, 4.7, 29.86], [-6.99, 2.24, 28.46], [-8.57, 3.54, 25.33], [-8.92, 1.27, 26.63], [-0.55, 0.88, 49.85], [-11.26, 2.06, 48.54], [-0.55, 6.16, 48.36], [-11.26, -0.24, 46.76], [-0.55, 3.52, 46.76], [-0.56, 1.17, 45.04], [-11.26, 4.66, 45.12], [-0.55, 6.0, 43.39], [-11.26, 2.29, 43.39], [-11.26, -0.18, 41.71], [-0.55, 3.53, 41.71], [-11.26, 4.77, 40.03], [-0.55, 1.05, 40.03], [-0.55, 6.0, 38.36], [-11.26, 2.29, 38.36], [-0.55, 3.53, 36.68], [-11.26, -0.18, 36.68], [-11.26, 4.77, 35.0], [-0.55, 1.05, 35.0], [-11.26, 2.29, 33.33], [-0.55, 6.0, 33.33], [-0.44, 3.59, 31.65], [-11.41, -0.09, 31.65], [-0.35, 1.03, 29.82], [-11.39, 4.71, 30.0], [-11.17, 2.33, 28.47], [-0.47, 6.03, 28.4], [0.45, 4.39, 26.42]], "largest_force_eV_per_A": 0.072}, "notes_on_the_results": {"warnings": ["Y₃TaO₇'s bare levels, and so the dipole, are those of its partly filled plane, and may be far from a real surface's. So may the line-up, where the crystals hardly bond.", "PbS's bare levels, and so the dipole, are those of its partly filled plane, and may be far from a real surface's. So may the line-up, where the crystals hardly bond.", "Spin–orbit coupling may close or invert PbS's gap, so its edges may be out by a few tenths of an eV.", "The joined cell has rearranged, moving an atom of S in PbS by 3.9 Å, and another search could end elsewhere.", "The crystals have begun to react or mix, and the values include that. These atoms have lost at least half of their shortest bonds to their own crystal, and are bonded to the other: 2 S of PbS (from Pb to Y).", "The comparison with measurements had no search of the whole zone, and took every spin–orbit shift from r²SCAN, so it doesn't test how the edges of PbS are found here."]}, "run_times": ["structure search with the learned potential PET-MAD and D3 (216 atoms): 765 s on 16 vCPUs (Intel Xeon).", "r²SCAN+rVV10 potentials and edges of a bulk crystal in our DFT code, 2 runs (2 to 22 atoms): 5 to 15 s each on 16 vCPUs (AMD EPYC).", "HSE06 band edges of a bulk crystal in our DFT code (22 atoms): 13 s on 60 vCPUs (AMD EPYC).", "HSE06 band edges of a bulk crystal in our DFT code (2 atoms): 8 s on 16 vCPUs (AMD EPYC).", "r²SCAN+rVV10 relaxation of a slab in our DFT code, 6 runs (84 to 216 atoms): 75 to 2,989 s each on 16 vCPUs (Intel Xeon).", "r²SCAN+rVV10 single point of a slab in our DFT code, 5 runs (84 to 216 atoms): 107 to 454 s each on 16 vCPUs (Intel Xeon).", "HSE06 band edges of Y₃TaO₇, at listed points and over the zone, in our DFT code (22 atoms): 29 s on 16 vCPUs (Intel Xeon).", "HSE06 band edges of PbS, at listed points and over the zone, in our DFT code (2 atoms): 9 s on 16 vCPUs (AMD EPYC).", "HSE06 band edges of PbS over the zone, without and with spin–orbit coupling, each started from r²SCAN, in our DFT code (2 atoms): 54 s on 16 vCPUs (Intel Xeon)."]}